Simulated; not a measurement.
{"property": "local vibrational modes of a defect", "host": "4H-SiC", "formula": "SiC", "defect": "Mg on a site of Si paired with a vacancy of C", "symbol": "Mg_Si–v_C", "charge": "-2", "space_group_of_the_host": "P6_3mc", "series": ["Local modes of Mg on a site of Si paired with another defect, in 4H-SiC", "Local modes of Mg_Si–v_C in 4H-SiC, by charge", "Local modes of Mg_Si–v_C(-2) across hosts"], "method": "Every value is calculated by DFT, and not measured, in the plane-wave PAW program VASP 6.6.1, and is in the meta-GGA r²SCAN unless it's under another method's name. The cell has 96 sites, on the lattice of r²SCAN in our DFT code, with one mean-value k-point, a cutoff of 500 eV and the PAW files C_GW_new, Mg and Si. Its charge has a uniform background, and its forces no correction for that. Each run began with a rough one in PBEsol, from neutral atoms, whose mismatch in charge can set off a BRMIX warning there. The form and spin that it starts from were the lowest at this charge in HSE06, in a search of many sites, shapes and spins in our DFT code, on an earlier build, in which this charge is stable for some Fermi levels. That leaves out states whose carrier spreads into the host's bands. Such a search misses a lower form in about 4% of cases. r²SCAN relaxed that start, and moved the light atom (Mg#1) by ±0.02 Å along three axes. The other force constants began as the perfect supercell's in r²SCAN, with guessed springs for new bonds. Those that a local mode needs were then calculated, by further moves along it, until at least 95% of it lay along calculated moves. That analysis is by our own code. To compare methods, the screened hybrid HSE06 and the GGAs PBEsol and RPBE were each set to relax the defect in that cell, and to move it there along the highest of those modes, up to three (only the highest of a degenerate set), allowing for a small change in their shape. All keep that one lattice. Each method's own would change its values. There is no dispersion term, spin–orbit coupling, temperature or zero-point expansion of the lattice.", "lab_check": "For modes of heavier atoms, r²SCAN passed a check against 45 measured lines in semiconductors, with none in an oxide. It found no mode for one. Its harmonic values of the rest were 2.0% off on average and 9% at worst, and its changes between defects in one host were 8% off, with the right sign in 269 of the 270 that were over 3%. HSE06 was about 2% off, and PBEsol and RPBE 3 to 4% too low. Over both H and heavier atoms, 45 isotope shifts were 4.6% off. Most of the measured lines were read in abstracts, reviews and tables, and no mode in a gap of the host's bands was among them.", "known_error": "In 95 defects in oxides, nitrides and other crystals with wide gaps, a cell of about twice this size changed local modes by 0.5% on average and 2.6% at most, but for one that relaxed otherwise. A 2×2×2 k-mesh changed those of about 120 defects by 0.2% on average and 3% at most. Harder PAW files at 950 eV changed 115 defects' modes by 0.5% on average and 7% at most. Moving every atom changed three defects' by at most 0.2%. A mode near a band's edge can count as local in one cell and not in another, and one can be missed if it's weakly localised, above all in a gap, or if it lies mostly on a displaced neighbour. Under 1,000 cm⁻¹ HSE06's values, which come from its forces, are now and then rough. ", "definitions": "A local mode here lies outside the perfect crystal's phonon bands (over 1% above their top, or in a gap and 2.5% clear of them), and has at least 30% of its kinetic energy on the light atoms and their neighbours. The defect's other atoms may have modes of their own, which are given apart, and only where they were calculated and lie over 2% above the bands. The point group is that of the atoms within about 3 Å of the defect, to 0.05 Å. Modes that it makes degenerate are given as one, at their mean, since the cell's shape and its k-points can split them, and can lower the point group too. Wavenumbers are harmonic unless they're called anharmonic, and are for each element's commonest isotope. Whether a mode shows in infrared absorption or Raman scattering isn't calculated. A light atom's force constants and own wavenumbers are with every other atom held, along its three principal axes, and aren't lines of a spectrum. Its quartiles are those of the wavenumbers among which its kinetic energy along that axis is shared once all atoms move. Inside the host's bands these are rough, since they rest mostly on the perfect crystal's force constants, and are no sharp lines. A small v is a vacancy.", "structure_in_r²SCAN": {"shape": "One Mg lies on a 4-fold site of Si, with 3 C at 2.10 to 2.16 Å. A 4-fold site of C is empty, 1.66 Å from the Mg.", "point_group": "Cs", "atoms_Å": {"Mg#1": "0.000 0.000 0.000", "C#2": "-0.156 -2.024 -0.539", "C#3": "-1.830 0.878 -0.541", "C#4": "-0.127 -0.074 2.155", "Si#5": "-1.655 -0.957 2.656", "Si#6": "1.368 -0.967 2.702", "Si#7": "-0.153 1.663 2.705"}, "largest_force_left_eV/Å": 0.004}, "electrons_in_r²SCAN": {"net_spin_μB": 0, "least_gap_within_one_spin_at_the_k_point_eV": 1.02, "energies_of_other_net_spins_above_it_unrelaxed_eV": {"2 μB": 0.7}}, "top_of_the_host's_phonon_bands_in_r²SCAN": "956 cm⁻¹, from the force constants of a perfect cell of 160 sites. Those lack the long-range field of the longest longitudinal optical waves, which may lie higher, or in a gap. Without that field a gap among the optical bands can also close, and a mode in it then isn't listed.", "local_modes": [{"r²SCAN_wavenumber_cm⁻¹": 700, "degeneracy": 1, "lies": "in the gap between the host's phonon bands, from 627 to 740 cm⁻¹", "motion": "It's mostly a motion of other atoms, with under a tenth of its kinetic energy on Mg#1.", "shares_of_its_kinetic_energy": {"C#2": 0.25, "C#3": 0.17, "C#4": 0.09}, "moves_for_a_longest_of_1": {"Mg#1": "0.12 0.10 0.03", "C#2": "0.01 -0.92 -0.39", "C#3": "-0.66 0.38 -0.31", "C#4": "-0.04 -0.03 0.61", "Si#5": "0.10 0.05 -0.09", "Si#6": "-0.10 0.04 -0.07", "Si#7": "-0.01 -0.09 -0.05"}, "changes_of_bonds_with_those_moves": {"Mg#1–C#2": 1.1, "Mg#1–C#3": 0.88, "Mg#1–C#4": 0.59}, "by_method_cm⁻¹": {"r²SCAN": 700, "HSE06": 702, "PBEsol": 686, "RPBE": 690}, "methods'_range_as_%_of_their_mean": 2.3}, {"r²SCAN_wavenumber_cm⁻¹": 689, "degeneracy": 1, "lies": "in the gap between the host's phonon bands, from 627 to 740 cm⁻¹", "motion": "It's mostly a motion of other atoms, with under a tenth of its kinetic energy on Mg#1.", "shares_of_its_kinetic_energy": {"C#3": 0.31, "C#2": 0.23, "Mg#1": 0.05}, "moves_for_a_longest_of_1": {"Mg#1": "0.16 -0.24 0.01", "C#2": "-0.04 0.79 0.35", "C#3": "-0.78 0.48 -0.41"}, "changes_of_bonds_with_those_moves": {"Mg#1–C#2": -1.07, "Mg#1–C#3": 1.22}, "isotopes_in_r²SCAN": [{"change": "²⁶Mg in place of ²⁴Mg at Mg#1", "wavenumber_cm⁻¹": 688, "shift_cm⁻¹": -1.3}], "by_method_cm⁻¹": {"r²SCAN": 689, "HSE06": 690, "PBEsol": 675, "RPBE": 680}, "methods'_range_as_%_of_their_mean": 2.1}, {"r²SCAN_wavenumber_cm⁻¹": 675, "degeneracy": 1, "lies": "in the gap between the host's phonon bands, from 627 to 740 cm⁻¹", "motion": "It's mostly a motion of other atoms, with under a tenth of its kinetic energy on Mg#1.", "shares_of_its_kinetic_energy": {"C#4": 0.45, "Si#5": 0.07, "Si#7": 0.06, "Si#6": 0.06, "C#2": 0.03, "Mg#1": 0.03, "C#3": 0.02}, "moves_for_a_longest_of_1": {"Mg#1": "-0.05 -0.04 -0.15", "C#2": "-0.01 0.24 0.12", "C#3": "0.17 -0.11 0.11", "C#4": "-0.06 -0.03 1.00", "Si#5": "0.18 0.11 -0.14", "Si#6": "-0.17 0.12 -0.14", "Si#7": "0.02 -0.20 -0.14"}, "changes_of_bonds_with_those_moves": {"Mg#1–C#2": -0.35, "Mg#1–C#3": -0.28, "Mg#1–C#4": 1.15}, "isotopes_in_r²SCAN": [{"change": "²⁶Mg in place of ²⁴Mg at Mg#1", "wavenumber_cm⁻¹": 674, "shift_cm⁻¹": -0.6}, {"change": "¹³C in place of ¹²C at C#4", "wavenumber_cm⁻¹": 664, "shift_cm⁻¹": -11.0}], "by_method_cm⁻¹": {"r²SCAN": 675, "HSE06": 677, "PBEsol": 665, "RPBE": 668}, "methods'_range_as_%_of_their_mean": 1.8}], "light_atoms_in_r²SCAN": [{"atom": "Mg#1", "neighbours_Å": {"C#2": 2.1, "C#3": 2.101, "C#4": 2.16}, "principal_axes": [{"axis": "-0.51 0.86 -0.01", "force_constant_eV/Å²": 13.3, "own_wavenumber_cm⁻¹": 389, "quartiles_cm⁻¹": [260, 320, 430]}, {"axis": "-0.48 -0.29 -0.83", "force_constant_eV/Å²": 11.0, "own_wavenumber_cm⁻¹": 352, "quartiles_cm⁻¹": [230, 280, 380]}, {"axis": "0.72 0.42 -0.56", "force_constant_eV/Å²": 6.58, "own_wavenumber_cm⁻¹": 273, "quartiles_cm⁻¹": [220, 230, 270]}]}], "bonds_by_method_Å": {"mean from Mg#1 to C#2, C#3 and C#4": {"r²SCAN": 2.12, "HSE06": 2.121, "PBEsol": 2.118, "RPBE": 2.12}}, "host_crystal": {"primitive_cell_Å": ["3.0779 0.0000 0.0000", "-1.5390 2.6655 0.0000", "0.0000 0.0000 10.0772"], "supercell_matrices": {"96 sites": [[4, 2, 0], [-2, 2, 0], [1, 2, 1]]}}, "run_times": ["r²SCAN relaxation, force constants and local modes, in VASP, in the small cell (95 atoms): 6,033 s on 16 vCPUs (AMD EPYC).", "HSE06 relaxation and displacements, in VASP, in the small cell (95 atoms): 1,260 s on 32 vCPUs (AMD EPYC).", "PBEsol relaxation and displacements, in VASP, in the small cell (95 atoms): 392 s on 16 vCPUs (AMD EPYC).", "RPBE relaxation and displacements, in VASP, in the small cell (95 atoms): 236 s on 16 vCPUs (Intel Xeon).", "r²SCAN single point at another spin, in VASP, in the small cell (95 atoms): 166 s on 16 vCPUs (AMD EPYC)."]}